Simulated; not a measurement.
{"material": "P6/mmm SrPd₅(10-10) on P4₂/mnm TiO₂(101)", "family": "metals on semiconductors and insulators", "design": {"substrate": "TiO2", "film": "SrPd5", "fit": 1}, "method": "One abrupt interface between two stoichiometric slabs in vacuum, at 0 K, with the film strained to the substrate. Indices are on the axes of each space group's standard setting. Each crystal was relaxed beforehand in r²SCAN+rVV10 in VASP. The learned potential PET-MAD ranked its faces and endings, and with D3 chose the arrangement, and but for magnetic metals and some other magnets set the film's thinning and inner displacements and each slab's far face, which DFT holds as they are. r²SCAN+rVV10 in our DFT code (PAW, 480 eV, dipole correction) relaxed up to 6 Å on each side of the interface, and the same atoms of each slab alone, for up to three pairs of endings. The values are those of the pair with the highest work of separation less the cost of its two cuts, which is the potential's less what the bare slabs gain in DFT. Band edges are those of the unstrained bulk crystals in HSE06, plus any spin–orbit shift from r²SCAN in VASP, lined up by the atoms' potentials in each slab's middle, and followed to the interface along any field there.", "check_against_measurements": {"summary": "The barriers were compared with published measurements on 249 pairs, whatever face was measured and with a pair's two barriers related by its measured gap, and were 0.45 eV off for electrons and 0.53 for holes (root mean square), with the largest misses on wide gaps. Their differences between two substrates under one metal beat predicting none, though for electrons only narrowly without the gaps of over 5 eV, but those between two metals on one substrate didn't: they were 0.44 eV off against 0.38, though 70% of those measured at 0.2 eV or more had the right sign. The works were compared with those of 62 pairs, mostly from liquid drops on ceramics or glass and then raised by 28% (the median by which the solid metals' calculated surface energies exceed their liquids' measured surface tensions), and were 0.76 J/m² too high on average, most of all on nitrides, SiC and diamond, and their differences were worse than predicting none (1.04 against 0.54 J/m²). The dipole is unchecked. Where two metals' barriers were calculated to differ by 0.65 eV or more, the measured difference was typically a third of that, so a ranking of metals is the calculation's, and may not hold in real contacts. The 25 electron barriers that were calculated at 0.6 eV or less, with 1.5 eV or more for holes, were 0.5 eV too low on average. About a fifth of the library was added after this comparison: most of its magnets, ordered alloys and semimetals, every crystal of over 24 atoms, and those with Pr, Nd or a noble gas. Eleven electron barriers with those metals, seven of them Cr's, were then 0.77 eV off, or 0.43 without Cr on BN, which was 2.2 eV too low. Three more were stopped unfinished.", "properties": {"electron barrier": {"bar": "missed, with an error in a change of substrate of 0.63 eV, against a bar of 0.40 and 1.31 for predicting no change", "least_change_taken_as_resolved": "0.65 eV"}, "hole barrier": {"bar": "missed, with an error in a change of substrate of 0.80 eV, against a bar of 0.40 and 1.71 for predicting no change", "least_change_taken_as_resolved": "0.8 eV"}}, "failed": {"a barrier's change between two metals on one substrate": "an error of 0.44 eV, against a bar of 0.40 and 0.38 for predicting no change", "work of separation": "an error in a change of 1.04 J/m², against a bar of 0.45 and 0.54 for predicting no change"}}, "known_limit": "Against measurements of liquid metals on crystals with a gap, this method's works of separation did worse than predicting no change. They are those of ideal, clean faces, and can be many times the measured ones, above all on diamond, SiC and nitrides.", "warnings": ["Nothing tests how far the two crystals would react in time, or whether this interface could be grown. Other faces, endings or oxygen contents can give very different values."], "caution": "Some of these results are doubtful; see the notes after them.", "substrate": {"formula": "TiO2", "space_group": "P4_2/mnm", "lattice_lengths_A": [4.587, 4.587, 2.957], "face": "(101)", "cells_in_the_ending": 1, "outer_planes_before_relaxing": "O₂, Ti₂ at 0.8 Å, O₂ at 1.5 Å, O₂ at 2.5 Å", "on_the_relaxed_bare_face": "each element's outermost atom lies at a depth of 0.0 Å for O and 0.8 Å for Ti", "hse06_gap_eV": 3.37, "r2scan_rvv10_gap_without_spin_orbit_coupling_eV": 2.21, "spin_orbit_coupling_included": false, "bare_ionisation_energy_eV": 7.54, "bare_electron_affinity_eV": 4.16}, "film": {"formula": "SrPd5", "space_group": "P6/mmm", "lattice_lengths_A": [5.387, 5.387, 4.39], "face": "(10-10)", "cells_in_the_ending": 1, "outer_planes_before_relaxing": "SrPd, Pd at 1.6 Å, Pd₂ at 2.3 Å", "on_the_relaxed_bare_face": "each element's outermost atom lies at a depth of 0.0 Å for Pd and 0.2 Å for Sr", "note": "The lattice lengths are the unstrained crystal's, and the bare levels the strained film's.", "bare_work_function_eV": 2.86}, "fit": "1 cell of SrPd₅(10-10) on 1 of TiO₂(101), with [0001] along [010], in 25.0 Å² and 66 atoms; the film is strained by +4.5% and +1.3% in the plane and −2.4% along its normal", "values": {"electron_barrier_eV": 0.46, "hole_barrier_eV": 2.91, "work_of_separation_J_per_m2": 1.58, "shortest_distance_across_A": 2.27, "interface_dipole_eV": -1.77}, "standard_errors": {"electron_barrier_eV": 0.2, "hole_barrier_eV": 0.2, "interface_dipole_eV": 0.2}, "definitions": {"electron_barrier_eV": "The substrate's conduction edge less the Fermi level.", "hole_barrier_eV": "The Fermi level less the substrate's valence edge.", "work_of_separation_J_per_m2": "The energy to part the interface into two relaxed slabs, with the film still strained.", "shortest_distance_across_A": "The shortest distance between an atom of the substrate and one of the film.", "interface_dipole_eV": "How far joining raises the film's levels against the substrate's, from where a common vacuum level puts them.", "standard_errors": "Rough allowances for tied endings, a field in a slab, charge in r²SCAN's bands or a semimetal's gap on the k-mesh. They aren't statistical, and leave out the method's own error."}, "search": ["the learned potential PET-MAD, with D3's dispersion, relaxed 32 placings of 2 pairs of endings, and has a work of separation of 1.70 J/m² for this one", "TiO₂ ends, before relaxing and in one cell of its face, in O₂, Ti₂ at 0.8 Å, O₂ at 1.5 Å, O₂ at 2.5 Å", "SrPd₅ ends, before relaxing and in one cell of its face, in SrPd, Pd at 1.6 Å, Pd₂ at 2.3 Å"], "other_endings": ["in the same DFT with SrPd₅ ending in Pd, Pd₂ at 0.8 Å, Pd at 1.6 Å, which ranks 0.37 J/m² behind: electron barrier 0.78 eV, hole barrier 2.59 eV, dipole +0.44 eV and work of separation 1.20 J/m², with a bare work function of 5.38 eV for SrPd₅ and Pd–O nearest across (its joined cell's furthest atom, of Pd, moved 0.27 Å)"], "bonding": "shortest distance across 2.27 Å (Pd–O, the film's atom first); contacts within 1.17 times their covalent radii and 0.7 Å of both atoms' shortest: Pd–O 4.0 per nm² at 2.27 Å, Sr–O 8.0 per nm² at 2.41–2.52 Å, Pd–Ti 4.0 per nm² at 2.83 Å", "structure": {"cell_A": [[4.587, 0.0, 0.0], [0.0, 5.458, 0.0], [0.0, 0.0, 46.08]], "symbols": "O O Ti Ti O O O O Ti Ti O O O O Ti Ti O O O O Ti Ti O O O O Ti Ti O O O O Ti Ti O O O O Ti Ti O O O O Ti Ti O O Pd Pd Pd Pd Sr Pd Pd Pd Pd Pd Sr Pd Pd Pd Pd Pd Sr Pd", "substrate_atoms": 48, "positions_from_the_learned_potential_A": [[1.33, 4.52, 6.9], [0.96, 1.8, 6.9], [0.23, 0.34, 7.71], [2.07, 3.07, 7.71], [3.2, 1.43, 8.34], [3.68, 4.16, 8.35], [1.37, 2.94, 9.38], [0.92, 0.21, 9.38], [4.48, 4.09, 10.06], [2.4, 1.36, 10.06], [3.21, 5.3, 10.85], [3.67, 2.57, 10.85], [1.4, 1.35, 11.82], [0.89, 4.08, 11.82], [0.0, 2.55, 12.58], [2.29, 5.28, 12.58], [3.19, 3.73, 13.34], [3.69, 1.0, 13.34], [1.4, 5.24, 14.31], [0.9, 2.51, 14.31], [0.0, 0.95, 15.07], [2.29, 3.68, 15.07], [3.19, 2.12, 15.83], [3.69, 4.85, 15.83], [1.4, 3.63, 16.8], [0.9, 0.91, 16.8], [0.0, 4.81, 17.55], [2.29, 2.08, 17.55], [3.19, 0.52, 18.31], [3.69, 3.25, 18.31], [1.4, 2.03, 19.28], [0.9, 4.76, 19.28], [0.0, 3.2, 20.04], [2.29, 0.48, 20.04], [3.18, 4.37, 20.84], [3.71, 1.65, 20.85], [1.42, 0.44, 21.81], [0.91, 3.19, 21.81], [0.08, 1.66, 22.53], [2.26, 4.34, 22.52], [3.21, 2.77, 23.32], [3.71, 0.03, 23.21], [1.46, 4.32, 24.36], [0.94, 1.55, 24.3], [4.48, 5.31, 24.81], [2.42, 2.59, 25.02], [3.34, 1.17, 25.71], [3.72, 3.93, 25.81], [2.62, 5.38, 39.18], [0.33, 4.04, 38.69], [0.33, 1.26, 38.68], [2.62, 2.65, 38.1], [2.61, 5.38, 36.36], [0.32, 2.65, 36.43], [2.62, 2.65, 34.92], [0.32, 1.28, 34.16], [0.32, 4.02, 34.15], [2.62, 5.38, 33.39], [2.6, 2.65, 31.91], [0.32, 5.38, 31.89], [2.63, 5.38, 30.45], [0.32, 3.99, 29.63], [0.33, 1.26, 29.57], [2.62, 2.58, 28.91], [2.47, 5.28, 27.52], [0.42, 2.72, 27.28]], "relaxed_positions_A": [[1.33, 4.52, 6.9], [0.96, 1.8, 6.9], [0.23, 0.34, 7.71], [2.07, 3.07, 7.71], [3.2, 1.43, 8.34], [3.68, 4.16, 8.35], [1.37, 2.94, 9.38], [0.92, 0.21, 9.38], [4.48, 4.09, 10.06], [2.4, 1.36, 10.06], [3.21, 5.3, 10.85], [3.67, 2.57, 10.85], [1.4, 1.35, 11.82], [0.89, 4.08, 11.82], [0.0, 2.55, 12.58], [2.29, 5.28, 12.58], [3.19, 3.73, 13.34], [3.69, 1.0, 13.34], [1.4, 5.24, 14.31], [0.9, 2.51, 14.31], [0.0, 0.95, 15.07], [2.29, 3.68, 15.07], [3.19, 2.12, 15.83], [3.69, 4.85, 15.83], [1.4, 3.63, 16.8], [0.9, 0.91, 16.8], [0.0, 4.81, 17.55], [2.29, 2.08, 17.55], [3.19, 0.52, 18.31], [3.69, 3.25, 18.31], [1.4, 2.03, 19.28], [0.9, 4.76, 19.28], [0.0, 3.2, 20.04], [2.29, 0.48, 20.04], [3.19, 4.37, 20.81], [3.71, 1.65, 20.82], [1.42, 0.43, 21.79], [0.91, 3.18, 21.79], [0.06, 1.65, 22.53], [2.27, 4.3, 22.53], [3.21, 2.76, 23.31], [3.72, 0.02, 23.2], [1.46, 4.33, 24.32], [0.94, 1.55, 24.28], [4.49, 5.32, 24.81], [2.39, 2.59, 25.06], [3.33, 1.16, 25.7], [3.71, 3.93, 25.79], [2.64, 5.4, 39.14], [0.35, 4.06, 38.65], [0.35, 1.29, 38.65], [2.65, 2.68, 38.06], [2.64, 5.41, 36.33], [0.35, 2.68, 36.39], [2.64, 2.68, 34.89], [0.35, 1.31, 34.13], [0.35, 4.04, 34.12], [2.64, 5.4, 33.36], [2.62, 2.68, 31.88], [0.37, 5.41, 31.86], [2.67, 5.41, 30.47], [0.36, 4.0, 29.61], [0.36, 1.28, 29.53], [2.65, 2.6, 28.9], [2.53, 5.29, 27.55], [0.52, 2.8, 27.18]], "largest_force_eV_per_A": 0.07}, "notes_on_the_results": {"warnings": ["The Fermi level has reached r²SCAN's own conduction band, whose carriers hold it back, so the barriers are less sure. The edges are read just behind the relaxed atoms."]}, "run_times": ["structure search with the learned potential PET-MAD and D3 (66 atoms): 168 s on 16 vCPUs (AMD EPYC).", "r²SCAN+rVV10 potentials and edges of a bulk crystal in our DFT code (6 atoms): 4 s on 16 vCPUs (AMD EPYC).", "HSE06 band edges of a bulk crystal in our DFT code (6 atoms): 6 s on 16 vCPUs (AMD EPYC).", "r²SCAN+rVV10 relaxation of a slab in our DFT code, 5 runs (18 to 66 atoms): 32 to 262 s each on 16 vCPUs (AMD EPYC).", "r²SCAN+rVV10 single point of a slab in our DFT code, 5 runs (18 to 66 atoms): 16 to 210 s each on 16 vCPUs (AMD EPYC, Intel Xeon)."]}